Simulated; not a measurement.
{"material": "P6/mmm TaB₂(0001) on I4mm Pb₂ZrTiO₆(100) [perovskite (110)]", "family": "metals on semiconductors and insulators", "design": {"substrate": "Pb2ZrTiO6", "film": "TaB2", "fit": 1}, "method": "One abrupt interface between two stoichiometric slabs in vacuum, at 0 K, with the film strained to the substrate. Indices are on the axes of each space group's standard setting. Each crystal was relaxed beforehand in r²SCAN+rVV10 in VASP. The learned potential PET-MAD ranked its faces and endings, and with D3 chose the arrangement, and but for magnetic metals and some other magnets set the film's thinning and inner displacements and each slab's far face, which DFT holds as they are. r²SCAN+rVV10 in our DFT code (PAW, 480 eV, dipole correction) relaxed up to 6 Å on each side of the interface, and the same atoms of each slab alone, for up to three pairs of endings. The values are those of the pair with the highest work of separation less the cost of its two cuts, which is the potential's less what the bare slabs gain in DFT. That pair's bare substrate is then looked up in a table, made once beforehand, of the slabs that this library's calculations relaxed for the same cut of that face. The lowest in the same cell and on the same k-mesh is taken, unless one on another mesh, or in a smaller cell that tiles this one, is clearly lower. Any with more paired anions is passed over. The table's slab is run as it stands, in this cell and on this k-mesh, and here it's 0.24 J/m² lower than the search's own. So the work of separation, the substrate's bare levels and the dipole are that slab's. The bare film is the search's own, and may not be its lowest. The field that carries the joined cell's band edges to the interface is still fitted with the search's own slab. Band edges are those of the unstrained bulk crystals in HSE06, plus any spin–orbit shift, lined up by the atoms' potentials in each slab's middle, and followed to the interface along any field there. The spin–orbit shifts of Pb₂ZrTiO₆ are HSE06's own, on that build. They're how far the whole zone's edges move, against the mean potential, when the coupling is turned on.", "check_against_measurements": {"summary": "The barriers were compared with published measurements on 249 pairs, whatever face was measured and with a pair's two barriers related by its measured gap, and were 0.45 eV off for electrons and 0.53 for holes (root mean square), with the largest misses on wide gaps. Their differences between two substrates under one metal beat predicting none, though for electrons only narrowly without the gaps of over 5 eV, but those between two metals on one substrate didn't: they were 0.44 eV off against 0.38, though 70% of those measured at 0.2 eV or more had the right sign. The works were compared with those of 62 pairs, mostly from liquid drops on ceramics or glass and then raised by 28% (the median by which the solid metals' calculated surface energies exceed their liquids' measured surface tensions), and were 0.76 J/m² too high on average, most of all on nitrides, SiC and diamond, and their differences were worse than predicting none (1.04 against 0.54 J/m²). The dipole is unchecked. Where two metals' barriers were calculated to differ by 0.65 eV or more, the measured difference was typically a third of that, so a ranking of metals is the calculation's, and may not hold in real contacts. The 25 electron barriers that were calculated at 0.6 eV or less, with 1.5 eV or more for holes, were 0.5 eV too low on average. About a fifth of the library was added after this comparison: most of its magnets, ordered alloys and semimetals, every crystal of over 24 atoms, and those with Pr, Nd or a noble gas. Eleven electron barriers with those metals, seven of them Cr's, were then 0.77 eV off, or 0.43 without Cr on BN, which was 2.2 eV too low. Three more were stopped unfinished.", "properties": {"electron barrier": {"bar": "missed, with an error in a change of substrate of 0.63 eV, against a bar of 0.40 and 1.31 for predicting no change", "least_change_taken_as_resolved": "0.65 eV"}, "hole barrier": {"bar": "missed, with an error in a change of substrate of 0.80 eV, against a bar of 0.40 and 1.71 for predicting no change", "least_change_taken_as_resolved": "0.8 eV"}}, "failed": {"a barrier's change between two metals on one substrate": "an error of 0.44 eV, against a bar of 0.40 and 0.38 for predicting no change", "work of separation": "an error in a change of 1.04 J/m², against a bar of 0.45 and 0.54 for predicting no change"}}, "known_limit": "Against measurements of liquid metals on crystals with a gap, this method's works of separation did worse than predicting no change. They are those of ideal, clean faces, and can be many times the measured ones, above all on diamond, SiC and nitrides. Our DFT code often warns that a k-mesh, which is shifted off Γ, lacks the crystal's symmetry. For 107 bulk crystals with that warning, the HSE06 gaps were within 0.1 eV of VASP's. Its effect on the slabs is untested.", "warnings": ["Pb₂ZrTiO₆ is a small ordered cell, which stands for a crystal whose mixed atoms are usually disordered. Its gap and band edges may differ from a random one's by a few tenths of an eV.", "Nothing tests how far the two crystals would react in time, or whether this interface could be grown. Other faces, endings or oxygen contents can give very different values."], "caution": "Some of these results are doubtful; see the notes after them.", "substrate": {"formula": "Pb2ZrTiO6", "space_group": "I4mm", "lattice_lengths_A": [5.683, 5.683, 8.287], "face": "(100)", "cells_in_the_ending": 1, "outer_planes_before_relaxing": "O₂, Pb₂ZrTiO₂ at 1.5 Å, O₄ at 2.9 Å (the cut goes through a plane of O₄, and leaves it partly filled, with O₂)", "on_the_relaxed_bare_face": "each element's outermost atom lies at a depth of 0.0 Å for Pb, 0.5 Å for O, 1.9 Å for Zr and 2.3 Å for Ti", "hse06_gap_eV": 3.11, "r2scan_rvv10_gap_without_spin_orbit_coupling_eV": 2.58, "spin_orbit_coupling_included": true, "bare_ionisation_energy_eV": 5.48, "bare_electron_affinity_eV": 2.36}, "film": {"formula": "TaB2", "space_group": "P6/mmm", "lattice_lengths_A": [3.082, 3.082, 3.31], "face": "(0001)", "cells_in_the_ending": 1, "outer_planes_before_relaxing": "Ta, B₂ at 1.7 Å", "on_the_relaxed_bare_face": "each element's outermost atom lies at a depth of 0.0 Å for Ta and 1.5 Å for B", "note": "The lattice lengths are the unstrained crystal's, and the bare levels the strained film's.", "bare_work_function_eV": 4.89}, "fit": "11 cells of TaB₂(0001) on 2 of Pb₂ZrTiO₆(100), with [5-4-10] along [001], in 94.2 Å² and 272 atoms; the film is strained by +4.8% and −0.6% in the plane and −1.4% along its normal", "values": {"electron_barrier_eV": 0.66, "hole_barrier_eV": 2.46, "work_of_separation_J_per_m2": 2.69, "shortest_distance_across_A": 2.03, "interface_dipole_eV": 1.87}, "standard_errors": {}, "definitions": {"electron_barrier_eV": "The substrate's conduction edge less the Fermi level.", "hole_barrier_eV": "The Fermi level less the substrate's valence edge.", "work_of_separation_J_per_m2": "The energy to part the interface into two relaxed slabs, with the film still strained.", "shortest_distance_across_A": "The shortest distance between an atom of the substrate and one of the film.", "interface_dipole_eV": "How far joining raises the film's levels against the substrate's, from where a common vacuum level puts them."}, "search": ["the learned potential PET-MAD, with D3's dispersion, relaxed 32 placings of 2 pairs of endings, and has a work of separation of 2.82 J/m² for this one, against its own bare slabs", "Pb₂ZrTiO₆ ends, before relaxing and in one cell of its face, in O₂, Pb₂ZrTiO₂ at 1.5 Å, O₄ at 2.9 Å (the cut goes through a plane of O₄, and leaves it partly filled, with O₂)", "TaB₂ ends, before relaxing and in one cell of its face, in Ta, B₂ at 1.7 Å", "Pb₂ZrTiO₆'s indices are on its ordered cell's axes, and its (100) is the (110) face of its parent perovskite"], "other_endings": ["with TaB₂ ending in B₂, Ta at 1.7 Å, the search's own cells rank 1.47 J/m² behind in the same DFT, and that pair was taken no further"], "bonding": "shortest distance across 2.03 Å (Ta–O, the film's atom first); contacts within 1.17 times their covalent radii and 0.7 Å of both atoms' shortest: Ta–O 14.9 per nm² at 2.03–2.24 Å, Ta–Pb 1.1 per nm² at 2.80 Å", "structure": {"cell_A": [[0.0, 8.287, 0.0], [-11.366, 0.0, 0.0], [0.0, 0.0, 46.08]], "symbols": "O O Pb Pb Zr Ti O O O O O O Pb Pb Zr Ti O O O O O O Pb Pb Zr Ti O O O O O O Pb Pb Zr Ti O O O O O O Pb Pb Zr Ti O O O O O O Pb Pb Zr Ti O O O O O O Pb Pb Zr Ti O O O O O O Pb Pb Zr Ti O O O O O O Pb Pb Zr Ti O O O O O O Pb Pb Zr Ti O O O O O O Pb Pb Zr Ti O O O O O O Pb Pb Zr Ti O O O O O O Pb Pb Zr Ti O O O O O O Pb Pb Zr Ti O O O O B B Ta B B Ta B B Ta B B Ta B B Ta B B Ta B B Ta B B Ta B B Ta B B Ta B B Ta B B Ta B B Ta B B Ta B B Ta B B Ta B B Ta B B Ta B B Ta B B Ta B B Ta B B Ta B B Ta B B Ta B B Ta B B Ta B B Ta B B Ta B B Ta B B Ta B B Ta B B Ta B B Ta B B Ta B B Ta B B Ta B B Ta B B Ta B B Ta B B Ta B B Ta B B Ta B B Ta B B Ta", "substrate_atoms": 140, "positions_from_the_learned_potential_A": [[-3.87, 6.65, 6.94], [-1.33, 2.4, 6.9], [-2.9, 0.2, 7.9], [-2.56, 4.22, 7.62], [-11.12, 6.49, 8.07], [-0.09, 2.33, 8.16], [-5.88, 4.53, 8.03], [-11.07, 0.46, 8.13], [-1.11, 2.46, 9.66], [-3.96, 2.71, 9.01], [-4.41, 6.54, 9.71], [-1.64, 6.8, 9.28], [-0.1, 4.3, 10.96], [-11.21, 0.11, 10.91], [-2.87, 2.4, 10.76], [-2.76, 6.5, 10.76], [-3.03, 0.43, 10.73], [-2.65, 4.66, 10.84], [-4.22, 6.78, 12.21], [-1.46, 6.78, 12.21], [-1.38, 2.64, 12.3], [-4.3, 2.64, 12.3], [-2.84, 0.07, 13.68], [-2.84, 4.21, 13.68], [-0.0, 6.49, 13.68], [-0.0, 2.36, 13.68], [-5.68, 4.54, 13.68], [-0.0, 0.53, 13.68], [-1.38, 2.64, 15.05], [-4.3, 2.64, 15.05], [-4.22, 6.78, 15.14], [-1.46, 6.78, 15.14], [-0.0, 4.21, 16.52], [-0.0, 0.07, 16.52], [-2.84, 2.35, 16.52], [-2.84, 6.51, 16.52], [-2.84, 0.39, 16.52], [-2.84, 4.67, 16.52], [-4.22, 6.78, 17.9], [-1.46, 6.78, 17.9], [-1.38, 2.64, 17.98], [-4.3, 2.64, 17.98], [-2.84, 0.07, 19.36], [-2.84, 4.21, 19.36], [-0.0, 6.49, 19.36], [-0.0, 2.36, 19.36], [-5.68, 4.54, 19.36], [-0.0, 0.53, 19.36], [-1.38, 2.64, 20.74], [-4.3, 2.64, 20.74], [-4.15, 6.71, 20.76], [-1.39, 6.74, 20.85], [-0.29, 4.4, 21.95], [-0.28, 0.2, 22.06], [-2.92, 2.34, 22.26], [-2.97, 6.54, 22.25], [-2.77, 0.38, 22.06], [-2.8, 4.67, 22.15], [-4.36, 6.68, 23.51], [-1.43, 6.77, 23.57], [-1.25, 2.45, 23.5], [-4.31, 2.59, 23.73], [-2.79, 0.42, 25.48], [-2.96, 4.55, 25.45], [-11.35, 6.4, 24.83], [-5.68, 2.25, 24.98], [-5.93, 4.51, 24.66], [-0.16, 0.85, 25.68], [-4.76, 3.1, 26.67], [-0.86, 5.94, 26.71], [-9.55, 6.65, 6.94], [-7.01, 2.4, 6.9], [-8.59, 0.2, 7.9], [-8.25, 4.22, 7.62], [-5.44, 6.49, 8.07], [-5.77, 2.33, 8.16], [-0.2, 4.53, 8.03], [-5.39, 0.46, 8.13], [-6.79, 2.46, 9.66], [-9.64, 2.71, 9.01], [-10.09, 6.54, 9.71], [-7.32, 6.8, 9.28], [-5.78, 4.3, 10.96], [-5.52, 0.11, 10.91], [-8.56, 2.4, 10.76], [-8.44, 6.5, 10.76], [-8.71, 0.43, 10.73], [-8.34, 4.66, 10.84], [-9.9, 6.78, 12.21], [-7.15, 6.78, 12.21], [-7.06, 2.64, 12.3], [-9.99, 2.64, 12.3], [-8.52, 0.07, 13.68], [-8.52, 4.21, 13.68], [-5.68, 6.49, 13.68], [-5.68, 2.36, 13.68], [-11.37, 4.54, 13.68], [-5.68, 0.53, 13.68], [-7.06, 2.64, 15.05], [-9.99, 2.64, 15.05], [-9.9, 6.78, 15.14], [-7.15, 6.78, 15.14], [-5.68, 4.21, 16.52], [-5.68, 0.07, 16.52], [-8.52, 2.35, 16.52], [-8.52, 6.51, 16.52], [-8.52, 0.39, 16.52], [-8.52, 4.67, 16.52], [-9.9, 6.78, 17.9], [-7.15, 6.78, 17.9], [-7.06, 2.64, 17.98], [-9.99, 2.64, 17.98], [-8.52, 0.07, 19.36], [-8.52, 4.21, 19.36], [-5.68, 6.49, 19.36], [-5.68, 2.36, 19.36], [-11.37, 4.54, 19.36], [-5.68, 0.53, 19.36], [-7.06, 2.64, 20.74], [-9.99, 2.64, 20.74], [-9.84, 6.67, 20.82], [-7.06, 6.69, 20.93], [-5.64, 4.36, 22.18], [-5.94, 0.19, 22.12], [-8.54, 2.43, 22.19], [-8.55, 6.49, 22.2], [-8.39, 0.44, 21.98], [-8.44, 4.68, 22.3], [-9.87, 7.01, 23.62], [-7.2, 7.05, 23.73], [-7.0, 2.08, 23.72], [-9.9, 2.12, 23.76], [-8.64, 0.29, 24.88], [-8.15, 4.17, 25.52], [-5.71, 6.48, 25.03], [-11.33, 2.58, 24.76], [-11.16, 4.5, 24.53], [-5.36, 0.46, 25.59], [-11.2, 3.09, 26.74], [-7.14, 7.37, 26.69], [-0.94, 5.98, 39.18], [-10.9, 4.7, 39.18], [-1.27, 4.21, 37.58], [-0.93, 5.98, 35.97], [-10.91, 4.71, 35.97], [-1.27, 4.21, 34.35], [-0.93, 5.98, 32.72], [-10.91, 4.71, 32.72], [-1.27, 4.2, 31.09], [-0.94, 5.97, 29.53], [-10.9, 4.69, 29.5], [-1.22, 4.21, 27.96], [-10.24, 8.24, 39.18], [-8.84, 6.96, 39.18], [-10.57, 6.47, 37.58], [-10.23, 8.24, 35.97], [-8.84, 6.97, 35.97], [-10.57, 6.47, 34.35], [-10.23, 8.24, 32.72], [-8.84, 6.97, 32.72], [-10.57, 6.48, 31.1], [-10.24, 8.24, 29.45], [-8.82, 6.97, 29.51], [-10.59, 6.47, 28.02], [-11.27, 2.97, 39.18], [-9.87, 1.69, 39.18], [-0.24, 1.2, 37.58], [-11.26, 2.96, 35.97], [-9.87, 1.7, 35.97], [-0.24, 1.2, 34.35], [-11.26, 2.96, 32.72], [-9.88, 1.7, 32.72], [-0.24, 1.19, 31.1], [-11.27, 2.93, 29.5], [-9.9, 1.68, 29.46], [-0.2, 1.18, 27.72], [-7.14, 7.49, 39.18], [-5.74, 6.21, 39.18], [-7.47, 5.72, 37.58], [-7.13, 7.48, 35.97], [-5.74, 6.22, 35.97], [-7.47, 5.72, 34.35], [-7.13, 7.48, 32.72], [-5.74, 6.22, 32.72], [-7.47, 5.73, 31.1], [-7.11, 7.5, 29.51], [-5.74, 6.26, 29.45], [-7.49, 5.77, 27.97], [-8.17, 2.21, 39.18], [-6.77, 0.94, 39.18], [-8.5, 0.44, 37.58], [-8.17, 2.21, 35.97], [-6.77, 0.94, 35.97], [-8.5, 0.45, 34.35], [-8.16, 2.21, 32.72], [-6.78, 0.94, 32.72], [-8.5, 0.45, 31.09], [-8.18, 2.2, 29.47], [-6.77, 0.96, 29.44], [-8.47, 0.37, 27.96], [-9.21, 5.23, 39.18], [-7.8, 3.95, 39.18], [-9.54, 3.46, 37.58], [-9.2, 5.22, 35.97], [-7.81, 3.96, 35.97], [-9.54, 3.46, 34.35], [-9.2, 5.22, 32.72], [-7.81, 3.96, 32.72], [-9.54, 3.44, 31.1], [-9.19, 5.21, 29.48], [-7.8, 3.94, 29.51], [-9.54, 3.42, 27.99], [-4.04, 6.73, 39.18], [-2.64, 5.46, 39.18], [-4.37, 4.96, 37.58], [-4.03, 6.73, 35.97], [-2.64, 5.46, 35.97], [-4.37, 4.97, 34.35], [-4.03, 6.73, 32.72], [-2.64, 5.46, 32.72], [-4.38, 4.99, 31.09], [-4.05, 6.78, 29.42], [-2.67, 5.47, 29.48], [-4.43, 4.95, 27.96], [-5.07, 1.46, 39.18], [-3.67, 0.18, 39.18], [-5.4, 7.98, 37.58], [-5.07, 1.46, 35.97], [-3.67, 0.19, 35.97], [-5.4, 7.98, 34.35], [-5.06, 1.46, 32.72], [-3.68, 0.19, 32.72], [-5.39, 7.99, 31.08], [-5.06, 1.46, 29.43], [-3.67, 0.22, 29.42], [-5.42, 8.03, 27.77], [-6.11, 4.47, 39.18], [-4.7, 3.2, 39.18], [-6.44, 2.7, 37.58], [-6.1, 4.47, 35.97], [-4.71, 3.2, 35.97], [-6.44, 2.71, 34.35], [-6.1, 4.47, 32.72], [-4.71, 3.2, 32.72], [-6.44, 2.7, 31.09], [-6.12, 4.5, 29.49], [-4.71, 3.21, 29.53], [-6.46, 2.79, 27.95], [-1.97, 0.71, 39.18], [-0.57, 7.72, 39.18], [-2.3, 7.23, 37.58], [-1.97, 0.7, 35.97], [-0.57, 7.72, 35.97], [-2.3, 7.23, 34.35], [-1.96, 0.7, 32.72], [-0.58, 7.72, 32.72], [-2.31, 7.24, 31.08], [-1.94, 0.68, 29.41], [-0.58, 7.72, 29.45], [-2.28, 7.13, 27.92], [-3.01, 3.72, 39.18], [-1.6, 2.44, 39.18], [-3.34, 1.95, 37.58], [-3.0, 3.72, 35.97], [-1.61, 2.45, 35.97], [-3.34, 1.95, 34.35], [-3.0, 3.72, 32.72], [-1.61, 2.45, 32.72], [-3.33, 1.94, 31.08], [-3.0, 3.72, 29.48], [-1.59, 2.41, 29.44], [-3.37, 2.05, 27.93]], "relaxed_positions_A": [[-3.87, 6.65, 6.94], [-1.33, 2.4, 6.9], [-2.9, 0.2, 7.9], [-2.56, 4.22, 7.62], [-11.12, 6.49, 8.07], [-0.09, 2.33, 8.16], [-5.88, 4.53, 8.03], [-11.07, 0.46, 8.13], [-1.11, 2.46, 9.66], [-3.96, 2.71, 9.01], [-4.41, 6.54, 9.71], [-1.64, 6.8, 9.28], [-0.1, 4.3, 10.96], [-11.21, 0.11, 10.91], [-2.87, 2.4, 10.76], [-2.76, 6.5, 10.76], [-3.03, 0.43, 10.73], [-2.65, 4.66, 10.84], [-4.22, 6.78, 12.21], [-1.46, 6.78, 12.21], [-1.38, 2.64, 12.3], [-4.3, 2.64, 12.3], [-2.84, 0.07, 13.68], [-2.84, 4.21, 13.68], [0.0, 6.49, 13.68], [0.0, 2.36, 13.68], [-5.68, 4.54, 13.68], [0.0, 0.53, 13.68], [-1.38, 2.64, 15.05], [-4.3, 2.64, 15.05], [-4.22, 6.78, 15.14], [-1.46, 6.78, 15.14], [0.0, 4.21, 16.52], [0.0, 0.07, 16.52], [-2.84, 2.35, 16.52], [-2.84, 6.51, 16.52], [-2.84, 0.39, 16.52], [-2.84, 4.67, 16.52], [-4.22, 6.78, 17.9], [-1.46, 6.78, 17.9], [-1.38, 2.64, 17.98], [-4.3, 2.64, 17.98], [-2.84, 0.07, 19.36], [-2.84, 4.21, 19.36], [0.0, 6.49, 19.36], [0.0, 2.36, 19.36], [-5.68, 4.54, 19.36], [0.0, 0.53, 19.36], [-1.38, 2.64, 20.74], [-4.3, 2.64, 20.74], [-4.15, 6.7, 20.79], [-1.39, 6.67, 20.87], [-0.25, 4.46, 22.02], [-0.21, 0.16, 22.1], [-2.9, 2.32, 22.24], [-2.95, 6.53, 22.28], [-2.72, 0.37, 22.01], [-2.76, 4.65, 22.24], [-4.28, 6.74, 23.59], [-1.36, 6.78, 23.6], [-1.35, 2.34, 23.66], [-4.21, 2.06, 23.85], [-2.76, 0.14, 25.44], [-2.81, 4.71, 25.42], [-11.3, 6.6, 24.99], [-5.57, 2.68, 24.82], [-5.29, 4.46, 24.79], [-0.15, 0.39, 25.66], [-4.74, 2.64, 26.77], [-0.78, 5.45, 26.82], [-9.55, 6.65, 6.94], [-7.01, 2.4, 6.9], [-8.59, 0.2, 7.9], [-8.25, 4.22, 7.62], [-5.44, 6.49, 8.07], [-5.77, 2.33, 8.16], [-0.2, 4.53, 8.03], [-5.39, 0.46, 8.13], [-6.79, 2.46, 9.66], [-9.64, 2.71, 9.01], [-10.09, 6.54, 9.71], [-7.32, 6.8, 9.28], [-5.78, 4.3, 10.96], [-5.52, 0.11, 10.91], [-8.56, 2.4, 10.76], [-8.44, 6.5, 10.76], [-8.71, 0.43, 10.73], [-8.34, 4.66, 10.84], [-9.9, 6.78, 12.21], [-7.15, 6.78, 12.21], [-7.06, 2.64, 12.3], [-9.99, 2.64, 12.3], [-8.52, 0.07, 13.68], [-8.52, 4.21, 13.68], [-5.68, 6.49, 13.68], [-5.68, 2.36, 13.68], [-11.37, 4.54, 13.68], [-5.68, 0.53, 13.68], [-7.06, 2.64, 15.05], [-9.99, 2.64, 15.05], [-9.9, 6.78, 15.14], [-7.15, 6.78, 15.14], [-5.68, 4.21, 16.52], [-5.68, 0.07, 16.52], [-8.52, 2.35, 16.52], [-8.52, 6.51, 16.52], [-8.52, 0.39, 16.52], [-8.52, 4.67, 16.52], [-9.9, 6.78, 17.9], [-7.15, 6.78, 17.9], [-7.06, 2.64, 17.98], [-9.99, 2.64, 17.98], [-8.52, 0.07, 19.36], [-8.52, 4.21, 19.36], [-5.68, 6.49, 19.36], [-5.68, 2.36, 19.36], [-11.37, 4.54, 19.36], [-5.68, 0.53, 19.36], [-7.06, 2.64, 20.74], [-9.99, 2.64, 20.74], [-9.86, 6.76, 20.81], [-7.08, 6.71, 20.85], [-5.91, 4.4, 21.96], [-5.92, 0.17, 22.12], [-8.58, 2.37, 22.22], [-8.6, 6.54, 22.26], [-8.36, 0.42, 22.01], [-8.46, 4.7, 22.18], [-9.92, 6.83, 23.61], [-7.1, 6.84, 23.55], [-6.84, 2.6, 23.46], [-10.02, 2.17, 23.64], [-8.17, 1.33, 25.7], [-8.61, 4.41, 25.61], [-5.84, 6.43, 24.97], [-11.34, 2.61, 24.78], [-11.24, 4.44, 24.63], [-5.1, -0.27, 26.0], [-11.28, 2.64, 26.79], [-7.15, 6.87, 26.81], [-0.89, 5.44, 39.27], [-10.86, 4.17, 39.27], [-1.22, 3.68, 37.67], [-0.89, 5.44, 36.06], [-10.86, 4.17, 36.06], [-1.23, 3.68, 34.44], [-0.89, 5.44, 32.81], [-10.86, 4.17, 32.81], [-1.24, 3.67, 31.19], [-0.9, 5.45, 29.61], [-10.86, 4.14, 29.55], [-1.2, 3.71, 28.02], [-10.19, 7.7, 39.27], [-8.79, 6.43, 39.27], [-10.52, 5.94, 37.67], [-10.19, 7.7, 36.06], [-8.79, 6.43, 36.06], [-10.52, 5.94, 34.44], [-10.19, 7.7, 32.81], [-8.8, 6.44, 32.81], [-10.51, 5.94, 31.18], [-10.22, 7.72, 29.51], [-8.76, 6.42, 29.58], [-10.56, 5.93, 28.1], [-11.23, 2.43, 39.27], [-9.82, 1.15, 39.27], [-0.19, 0.66, 37.67], [-11.22, 2.43, 36.06], [-9.83, 1.16, 36.06], [-0.19, 0.66, 34.44], [-11.22, 2.43, 32.81], [-9.83, 1.16, 32.81], [-0.19, 0.65, 31.2], [-11.23, 2.39, 29.55], [-9.88, 1.15, 29.51], [-0.19, 0.64, 27.68], [-7.09, 6.95, 39.27], [-5.69, 5.67, 39.27], [-7.42, 5.18, 37.67], [-7.09, 6.95, 36.06], [-5.69, 5.68, 36.06], [-7.42, 5.18, 34.44], [-7.09, 6.95, 32.81], [-5.7, 5.68, 32.81], [-7.42, 5.17, 31.2], [-7.07, 6.96, 29.62], [-5.67, 5.69, 29.56], [-7.41, 5.25, 28.11], [-8.13, 1.68, 39.27], [-6.72, 0.4, 39.27], [-8.46, -0.09, 37.67], [-8.12, 1.67, 36.06], [-6.73, 0.41, 36.06], [-8.46, -0.09, 34.44], [-8.12, 1.67, 32.81], [-6.73, 0.41, 32.81], [-8.47, -0.08, 31.18], [-8.16, 1.65, 29.55], [-6.72, 0.42, 29.51], [-8.43, -0.17, 28.05], [-9.16, 4.69, 39.27], [-7.76, 3.41, 39.27], [-9.49, 2.92, 37.67], [-9.15, 4.69, 36.06], [-7.76, 3.42, 36.06], [-9.49, 2.92, 34.44], [-9.15, 4.69, 32.81], [-7.76, 3.42, 32.81], [-9.51, 2.92, 31.2], [-9.14, 4.66, 29.56], [-7.76, 3.39, 29.59], [-9.5, 2.89, 28.04], [-3.99, 6.2, 39.27], [-2.59, 4.92, 39.27], [-4.32, 4.43, 37.67], [-3.99, 6.19, 36.06], [-2.6, 4.93, 36.06], [-4.32, 4.43, 34.44], [-3.99, 6.19, 32.81], [-2.6, 4.93, 32.81], [-4.33, 4.45, 31.19], [-3.98, 6.25, 29.52], [-2.62, 4.95, 29.56], [-4.34, 4.39, 28.07], [-5.03, 0.92, 39.27], [-3.63, -0.35, 39.27], [-5.36, 7.44, 37.67], [-5.02, 0.92, 36.06], [-3.63, -0.35, 36.06], [-5.36, 7.44, 34.44], [-5.02, 0.92, 32.81], [-3.63, -0.35, 32.81], [-5.33, 7.45, 31.19], [-5.02, 0.92, 29.5], [-3.61, -0.31, 29.51], [-5.38, 7.44, 27.93], [-6.06, 3.94, 39.27], [-4.66, 2.66, 39.27], [-6.39, 2.17, 37.67], [-6.05, 3.93, 36.06], [-4.66, 2.67, 36.06], [-6.39, 2.17, 34.44], [-6.05, 3.93, 32.81], [-4.66, 2.67, 32.81], [-6.39, 2.16, 31.19], [-6.06, 3.96, 29.57], [-4.66, 2.68, 29.61], [-6.4, 2.27, 28.04], [-1.93, 0.17, 39.27], [-0.53, 7.18, 39.27], [-2.26, 6.69, 37.67], [-1.92, 0.17, 36.06], [-0.53, 7.19, 36.06], [-2.26, 6.69, 34.44], [-1.92, 0.17, 32.81], [-0.53, 7.19, 32.81], [-2.26, 6.71, 31.19], [-1.88, 0.16, 29.48], [-0.54, 7.21, 29.52], [-2.2, 6.65, 28.01], [-2.96, 3.18, 39.27], [-1.56, 1.91, 39.27], [-3.29, 1.42, 37.67], [-2.95, 3.18, 36.06], [-1.56, 1.91, 36.06], [-3.29, 1.42, 34.44], [-2.95, 3.18, 32.81], [-1.56, 1.91, 32.81], [-3.3, 1.41, 31.19], [-2.94, 3.19, 29.55], [-1.53, 1.86, 29.5], [-3.32, 1.49, 28.07]], "largest_force_eV_per_A": 0.026}, "notes_on_the_results": {"warnings": ["Pb₂ZrTiO₆'s bare levels, and so the dipole, are those of its partly filled plane, and may be far from a real surface's. So may the line-up, where the crystals hardly bond.", "The joined cell has rearranged, moving an atom of O in Pb₂ZrTiO₆ by 1.5 Å, and another search could end elsewhere.", "The crystals have begun to react or mix, and the values include that. These atoms have lost at least half of their shortest bonds to their own crystal, and are bonded to the other: 2 O of Pb₂ZrTiO₆ (from Ti to Ta) and 2 Pb of Pb₂ZrTiO₆ (from O to Ta).", "Alone, the slab of Pb₂ZrTiO₆ has rearranged, moving an atom of O by 2.9 Å. Its bare levels are that slab's, and the work is measured against it.", "The method joins the film to the table's slab again only where under 0.5 J/m² of work is left, so this joined cell is the search's own, and may not be the lowest. A lower one would have a higher work, and could have another line-up and dipole.", "The comparison with measurements had each search's own bare slabs and joined cell, so it doesn't test a work that is found this way.", "The comparison with measurements had no search of the whole zone, and took every spin–orbit shift from r²SCAN, so it doesn't test how the edges of Pb₂ZrTiO₆ are found here."]}, "run_times": ["structure search with the learned potential PET-MAD and D3 (272 atoms): 1,052 s on 16 vCPUs (AMD EPYC).", "r²SCAN+rVV10 potentials and edges of a bulk crystal in our DFT code (10 atoms): 7 s on 16 vCPUs (AMD EPYC).", "HSE06 band edges of a bulk crystal in our DFT code (10 atoms): 39 s on 16 vCPUs (Intel Xeon).", "r²SCAN+rVV10 relaxation of a slab in our DFT code, 6 runs (132 to 272 atoms): 118 to 3,812 s each on 16 vCPUs (Intel Xeon).", "r²SCAN+rVV10 single point of a slab in our DFT code, 2 runs (272 atoms): 631 to 652 s each on 60 vCPUs (AMD EPYC, Intel Xeon).", "r²SCAN+rVV10 single point of a slab in our DFT code, 3 runs (132 to 140 atoms): 51 to 251 s each on 16 vCPUs (Intel Xeon).", "r²SCAN+rVV10 single point of the table's slab in our DFT code (140 atoms): 428 s on 16 vCPUs (Intel Xeon).", "HSE06 band edges of Pb₂ZrTiO₆, at listed points and over the zone, in our DFT code (10 atoms): 21 s on 16 vCPUs (AMD EPYC).", "HSE06 band edges of Pb₂ZrTiO₆ over the zone, without and with spin–orbit coupling, each started from r²SCAN, in our DFT code (10 atoms): 351 s on 16 vCPUs (Intel Xeon)."]}